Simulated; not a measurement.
{"series": "Selective deposition: each precursor on a layer of aniline on Mo(110), with half a layer of O in threefold hollows (2×1)", "what_changes": "the precursor", "about": "These values are gathered from the members' own records, and the series may have further members that aren't given here. A pair of members is compared in the methods that have both. The methods disagree on it if two put it in opposite orders, each by more than any stated margin, and it's otherwise too close to tell if one is within that margin. Signs are counted likewise. A percentage is null where the mean size is within the margin. Agreement between methods doesn't show that they're right.", "quantities": [{"quantity": "the whole precursor's adsorption energy on the full layer, in eV", "methods_and_checks": ["Plane-wave PAW DFT on slabs in the DFT code. Learned potentials proposed the structures, r²SCAN+rVV10 converged them, and any other method is a single point on those. Energies have no zero-point terms. Each member has the fastest of its searched reactions, by transition-state theory at 250 °C and 10 Pa, so the sort can change along the series. A product can fall back until its by-product leaves, or until a further step uses it up, which is assumed to take a second. An H atom that splits off an arriving molecule on a metal is assumed not to return. The layer is one packing in a small periodic cell, on an ideal slab, and a missing molecule repeats in every cell. A real layer has a range of gaps, and boundaries and dirt, and can spread aside to make room. A co-reactant can also change it, as by hydrolysing a silane's remaining ligands. So these numbers don't say whether a real film grows. No barrier in a layer has been checked against a measurement. Forty cases on layers were searched again, from another seed and with twice the effort. In r²SCAN+rVV10, 76 bound states moved by 0.06 eV on average (5% of the binding), and three were lower by 0.2 to 0.9 eV. 126 reactions' tops moved by 0.15 eV (13% of their mean distance from the gas's level): 12 were lower by 0.2 to 1.3 eV, and 14 higher by 0.2 to 1.0. So the fastest rate at 250 °C moved over a hundredfold on 17 of 75 faces. Both searches share their potentials and their rules for sites, and can miss the same path. These are calculated steps on ideal slabs, and no forecast of whether or where a film grows, even where the methods agree. A rule that we built on such steps called 22 of 50 published cases of selective deposition rightly (44%), where always saying “no selectivity” gets 25."], "members": [{"member": "Hf(NMe₂)₄ [tetrakis(dimethylamido)hafnium]", "r²SCAN+rVV10": -0.81, "rev-vdW-DF2": -0.66, "optB88-vdW": -0.98}, {"member": "HfCl₄ [hafnium tetrachloride]", "r²SCAN+rVV10": -0.6, "rev-vdW-DF2": -0.46, "optB88-vdW": -0.64}, {"member": "MoCl₅ [molybdenum pentachloride]", "note": "It's held by a transfer of charge, with no bond, and so this depends on its coverage.", "r²SCAN+rVV10": -1.18, "rev-vdW-DF2": -0.94, "optB88-vdW": -1.14}, {"member": "MoO₂Cl₂ [dichlorodioxomolybdenum]", "r²SCAN+rVV10": -0.56, "rev-vdW-DF2": -0.45, "optB88-vdW": -0.62}, {"member": "Ru(EtCp)₂ [bis(ethylcyclopentadienyl)ruthenium]", "r²SCAN+rVV10": -0.71, "rev-vdW-DF2": -0.6, "optB88-vdW": -0.86}]}, {"quantity": "the energy of the fastest reaction's top on the full layer, from the reactants, in eV", "methods_and_checks": ["Plane-wave PAW DFT on slabs in the DFT code. Learned potentials proposed the structures, r²SCAN+rVV10 converged them, and any other method is a single point on those. Energies have no zero-point terms. Each member has the fastest of its searched reactions, by transition-state theory at 250 °C and 10 Pa, so the sort can change along the series. A product can fall back until its by-product leaves, or until a further step uses it up, which is assumed to take a second. An H atom that splits off an arriving molecule on a metal is assumed not to return. The layer is one packing in a small periodic cell, on an ideal slab, and a missing molecule repeats in every cell. A real layer has a range of gaps, and boundaries and dirt, and can spread aside to make room. A co-reactant can also change it, as by hydrolysing a silane's remaining ligands. So these numbers don't say whether a real film grows. No barrier in a layer has been checked against a measurement. Forty cases on layers were searched again, from another seed and with twice the effort. In r²SCAN+rVV10, 76 bound states moved by 0.06 eV on average (5% of the binding), and three were lower by 0.2 to 0.9 eV. 126 reactions' tops moved by 0.15 eV (13% of their mean distance from the gas's level): 12 were lower by 0.2 to 1.3 eV, and 14 higher by 0.2 to 1.0. So the fastest rate at 250 °C moved over a hundredfold on 17 of 75 faces. Both searches share their potentials and their rules for sites, and can miss the same path. These are calculated steps on ideal slabs, and no forecast of whether or where a film grows, even where the methods agree. A rule that we built on such steps called 22 of 50 published cases of selective deposition rightly (44%), where always saying “no selectivity” gets 25."], "members": [{"member": "Hf(NMe₂)₄ [tetrakis(dimethylamido)hafnium]", "note": "Hf(NMe₂)₄ → C₈H₂₃HfN₄* + H*, by C–H scission, on the face's metal atoms. Its product has a HfC₈H₂₃N₄ with no bond to the face or the layer. Whether that would stay wasn't calculated. Somewhere on its path inhibitors have moved across the face, with no barrier calculated for that.", "r²SCAN+rVV10": 0.65, "rev-vdW-DF2": 0.94, "optB88-vdW": 0.58}, {"member": "HfCl₄ [hafnium tetrachloride]", "note": "[C₆H₆N]* + HfCl₄ → Cl* + [C₆H₆N]HfCl₃, where the inhibitor's group is in square brackets. Its top is a constrained structure, and no saddle.", "r²SCAN+rVV10": 0.74, "rev-vdW-DF2": 0.97, "optB88-vdW": 0.69}, {"member": "MoCl₅ [molybdenum pentachloride]", "note": "MoCl₅ → MoCl₄* + Cl*. Its top is a constrained structure, and no saddle. Somewhere on its path inhibitors have moved across the face, with no barrier calculated for that.", "r²SCAN+rVV10": -0.33, "rev-vdW-DF2": 0.03, "optB88-vdW": -0.22}, {"member": "MoO₂Cl₂ [dichlorodioxomolybdenum]", "note": "MoO₂Cl₂ → MoOCl₂* + O*. Its top is a constrained structure, and no saddle.", "r²SCAN+rVV10": 0.47, "rev-vdW-DF2": 0.68, "optB88-vdW": 0.49}, {"member": "Ru(EtCp)₂ [bis(ethylcyclopentadienyl)ruthenium]", "note": "Ru(EtCp)₂ → C₁₄H₁₇Ru* + H*, by C–H scission, on the face's metal atoms.", "r²SCAN+rVV10": 2.46, "rev-vdW-DF2": 2.66, "optB88-vdW": 2.48}]}, {"quantity": "the whole precursor's adsorption energy on the layer with one molecule missing, in eV", "methods_and_checks": ["Plane-wave PAW DFT on slabs in the DFT code. Learned potentials proposed the structures, r²SCAN+rVV10 converged them, and any other method is a single point on those. Energies have no zero-point terms. Each member has the fastest of its searched reactions, by transition-state theory at 250 °C and 10 Pa, so the sort can change along the series. A product can fall back until its by-product leaves, or until a further step uses it up, which is assumed to take a second. An H atom that splits off an arriving molecule on a metal is assumed not to return. The layer is one packing in a small periodic cell, on an ideal slab, and a missing molecule repeats in every cell. A real layer has a range of gaps, and boundaries and dirt, and can spread aside to make room. A co-reactant can also change it, as by hydrolysing a silane's remaining ligands. So these numbers don't say whether a real film grows. No barrier in a layer has been checked against a measurement. Forty cases on layers were searched again, from another seed and with twice the effort. In r²SCAN+rVV10, 76 bound states moved by 0.06 eV on average (5% of the binding), and three were lower by 0.2 to 0.9 eV. 126 reactions' tops moved by 0.15 eV (13% of their mean distance from the gas's level): 12 were lower by 0.2 to 1.3 eV, and 14 higher by 0.2 to 1.0. So the fastest rate at 250 °C moved over a hundredfold on 17 of 75 faces. Both searches share their potentials and their rules for sites, and can miss the same path. These are calculated steps on ideal slabs, and no forecast of whether or where a film grows, even where the methods agree. A rule that we built on such steps called 22 of 50 published cases of selective deposition rightly (44%), where always saying “no selectivity” gets 25."], "members": [{"member": "Hf(NMe₂)₄ [tetrakis(dimethylamido)hafnium]", "r²SCAN+rVV10": -0.92, "rev-vdW-DF2": -0.72, "optB88-vdW": -1.12}, {"member": "HfCl₄ [hafnium tetrachloride]", "note": "It binds more strongly beyond a barrier to its entry.", "r²SCAN+rVV10": -0.67, "rev-vdW-DF2": -0.53, "optB88-vdW": -0.77}, {"member": "MoCl₅ [molybdenum pentachloride]", "note": "It's held by a transfer of charge, with no bond, and so this depends on its coverage.", "r²SCAN+rVV10": -1.36, "rev-vdW-DF2": -1.04, "optB88-vdW": -1.32}, {"member": "MoO₂Cl₂ [dichlorodioxomolybdenum]", "r²SCAN+rVV10": -2.12, "rev-vdW-DF2": -1.61, "optB88-vdW": -1.84}, {"member": "Ru(EtCp)₂ [bis(ethylcyclopentadienyl)ruthenium]", "r²SCAN+rVV10": -0.81, "rev-vdW-DF2": -0.62, "optB88-vdW": -0.97}]}, {"quantity": "the energy of the fastest reaction's top on the layer with one molecule missing, from the reactants, in eV", "methods_and_checks": ["Plane-wave PAW DFT on slabs in the DFT code. Learned potentials proposed the structures, r²SCAN+rVV10 converged them, and any other method is a single point on those. Energies have no zero-point terms. Each member has the fastest of its searched reactions, by transition-state theory at 250 °C and 10 Pa, so the sort can change along the series. A product can fall back until its by-product leaves, or until a further step uses it up, which is assumed to take a second. An H atom that splits off an arriving molecule on a metal is assumed not to return. The layer is one packing in a small periodic cell, on an ideal slab, and a missing molecule repeats in every cell. A real layer has a range of gaps, and boundaries and dirt, and can spread aside to make room. A co-reactant can also change it, as by hydrolysing a silane's remaining ligands. So these numbers don't say whether a real film grows. No barrier in a layer has been checked against a measurement. Forty cases on layers were searched again, from another seed and with twice the effort. In r²SCAN+rVV10, 76 bound states moved by 0.06 eV on average (5% of the binding), and three were lower by 0.2 to 0.9 eV. 126 reactions' tops moved by 0.15 eV (13% of their mean distance from the gas's level): 12 were lower by 0.2 to 1.3 eV, and 14 higher by 0.2 to 1.0. So the fastest rate at 250 °C moved over a hundredfold on 17 of 75 faces. Both searches share their potentials and their rules for sites, and can miss the same path. These are calculated steps on ideal slabs, and no forecast of whether or where a film grows, even where the methods agree. A rule that we built on such steps called 22 of 50 published cases of selective deposition rightly (44%), where always saying “no selectivity” gets 25."], "members": [{"member": "Hf(NMe₂)₄ [tetrakis(dimethylamido)hafnium]", "note": "Hf(NMe₂)₄ → C₈H₂₃HfN₄* + H*, by C–H scission, on the face's metal atoms.", "r²SCAN+rVV10": -0.43, "rev-vdW-DF2": -0.18, "optB88-vdW": -0.57}, {"member": "HfCl₄ [hafnium tetrachloride]", "note": "[C₆H₆N]* + HfCl₄ → Cl* + [C₆H₆N]HfCl₃, where the inhibitor's group is in square brackets. Its top is a constrained structure, and no saddle.", "r²SCAN+rVV10": -0.02, "rev-vdW-DF2": 0.19, "optB88-vdW": 0.01}, {"member": "MoCl₅ [molybdenum pentachloride]", "note": "MoCl₅ → MoCl₄* + Cl*. It's taken to have no barrier, which DFT didn't test."}, {"member": "MoO₂Cl₂ [dichlorodioxomolybdenum]", "note": "[C₆H₆N]* + MoO₂Cl₂ → Cl* + [C₆H₆N]MoO₂Cl, where the inhibitor's group is in square brackets. Its top is a constrained structure, and no saddle.", "r²SCAN+rVV10": -0.32, "rev-vdW-DF2": -0.25, "optB88-vdW": -0.43}, {"member": "Ru(EtCp)₂ [bis(ethylcyclopentadienyl)ruthenium]", "note": "Ru(EtCp)₂ → C₁₄H₁₇Ru* + H*, by C–H scission, on the face's metal atoms.", "r²SCAN+rVV10": 0.72, "rev-vdW-DF2": 0.88, "optB88-vdW": 0.6}]}]}